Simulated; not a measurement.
{"material": "R-3 CrGeTe₃(0001) on R-3m KDyS₂(0001)", "family": "junctions of semiconductors and insulators", "design": {"substrate": "KDyS2", "film": "CrGeTe3", "fit": 1}, "method": "One abrupt interface between two stoichiometric slabs in vacuum, at 0 K, with the film strained to the substrate. Indices are on the axes of each space group's standard setting. Each crystal was relaxed beforehand in r²SCAN+rVV10 in VASP. The learned potential PET-MAD ranked its faces and endings, and with D3 chose the arrangement, and but for magnetic metals and some other magnets set the film's thinning and inner displacements and each slab's far face, which DFT holds as they are. r²SCAN+rVV10 in our DFT code (PAW, 480 eV, dipole correction) relaxed up to 6 Å on each side of the interface, and the same atoms of each slab alone, for up to three pairs of endings. The values are those of the pair with the highest work of separation less the cost of its two cuts, which is the potential's less what the bare slabs gain in DFT. Band edges are those of the unstrained bulk crystals in HSE06, plus any spin–orbit shift, lined up by the atoms' potentials in each slab's middle, and followed to the interface along any field there. The spin–orbit shifts of CrGeTe₃ are HSE06's own, on that build. They're how far the whole zone's edges move, against the mean potential, when the coupling is turned on. The spin–orbit shifts of KDyS₂ are from r²SCAN in VASP.", "check_against_measurements": {"summary": "The valence offsets were compared with published measurements on 103 pairs, whatever face was measured, and the conduction offsets on 40, many of them derived from measured gaps. They were 0.91 and 0.93 eV off (root mean square). Half of the valence offsets were within 0.38 eV, but 19 missed by over 1 eV, and the worst by 3.9 eV. Sorted afterwards, those with a face that is said to be made neutral by a partly filled plane, or with a warning of a field, did no better than predicting no change, and those with a gap of over 6 eV were about 1.2 eV off. The work and the dipole are unchecked. About a fifth of the library was added after this comparison: most of its magnets, ordered alloys and semimetals, every crystal of over 24 atoms, and those with Pr, Nd or a noble gas.", "properties": {"valence offset": {"bar": "missed, with a mean error in a change of 0.92 eV, against a bar of 0.35 and 1.76 for predicting no change", "least_change_taken_as_resolved": "0.95 eV"}, "conduction offset": {"bar": "missed, with a mean error in a change of 0.70 eV, against a bar of 0.35 and 1.42 for predicting no change", "least_change_taken_as_resolved": "0.95 eV"}}}, "known_limit": "Where our DFT code holds a lanthanide's 4f shell in the core, it uses pslibrary's PAW files with an added f projector. That projector was set by agreement with VASP, so a repeat in VASP isn't wholly independent. Our DFT code often warns that a k-mesh, which is shifted off Γ, lacks the crystal's symmetry. For 107 bulk crystals with that warning, the HSE06 gaps were within 0.1 eV of VASP's. Its effect on the slabs is untested.", "warnings": ["HSE06 can miss a magnet's gap by over 1 eV. It makes those of iron(III)'s and chromium(III)'s oxides too wide, and those of manganese(II)'s compounds too narrow.", "The 4f electrons of Dy are held in the core, as for a trivalent atom, by pslibrary's PAW files with an added f projector that was set by agreement with VASP.", "Nothing tests how far the two crystals would react in time, or whether this interface could be grown. Other faces, endings or oxygen contents can give very different values."], "caution": "Some of these results are doubtful; see the notes after them.", "substrate": {"formula": "KDyS2", "space_group": "R-3m", "lattice_lengths_A": [4.018, 4.018, 21.822], "face": "(0001)", "cells_in_the_ending": 2, "outer_planes_before_relaxing": "K, S₂ at 2.2 Å", "on_the_relaxed_bare_face": "each element's outermost atom lies at a depth of 0.0 Å for K, 1.8 Å for S and 3.3 Å for Dy", "hse06_gap_eV": 3.16, "r2scan_rvv10_gap_without_spin_orbit_coupling_eV": 2.63, "spin_orbit_coupling_included": true, "bare_ionisation_energy_eV": 2.36, "bare_electron_affinity_eV": -0.8}, "film": {"formula": "CrGeTe3", "space_group": "R-3", "lattice_lengths_A": [6.875, 6.875, 20.793], "face": "(0001)", "cells_in_the_ending": 1, "outer_planes_before_relaxing": "Te₃, Ge at 0.5 Å, Cr₂ at 1.7 Å, Ge at 2.9 Å", "on_the_relaxed_bare_face": "each element's outermost atom lies at a depth of 0.0 Å for Te, 0.5 Å for Ge and 1.7 Å for Cr", "note": "The lattice lengths are the unstrained crystal's, and the bare levels the strained film's.", "hse06_gap_eV": 0.55, "r2scan_rvv10_gap_without_spin_orbit_coupling_eV": 0.65, "spin_orbit_coupling_included": true, "bare_ionisation_energy_eV": 5.15, "bare_electron_affinity_eV": 4.6}, "fit": "2 cells of CrGeTe₃(0001) on 6 of KDyS₂(0001), with [2-1-10] along [1-100], in 83.9 Å² and 152 atoms; the film is strained by +1.2% and +1.2% in the plane and −1.4% along its normal", "values": {"valence_offset_eV": -0.17, "conduction_offset_eV": -2.78, "work_of_separation_J_per_m2": 0.29, "shortest_distance_across_A": 3.64, "interface_dipole_eV": 2.62, "alignment": "staggered (type II), with the lower conduction edge in CrGeTe₃ and the higher valence edge in KDyS₂"}, "standard_errors": {}, "definitions": {"valence_offset_eV": "The film's valence edge less the substrate's.", "conduction_offset_eV": "The film's conduction edge less the substrate's.", "work_of_separation_J_per_m2": "The energy to part the interface into two relaxed slabs, with the film still strained.", "shortest_distance_across_A": "The shortest distance between an atom of the substrate and one of the film.", "interface_dipole_eV": "How far joining raises the film's levels against the substrate's, from where a common vacuum level puts them."}, "search": ["the learned potential PET-MAD, with D3's dispersion, relaxed 32 placings, and has a work of separation of 0.48 J/m² for this one", "KDyS₂(0001) is made neutral by a partly filled outer plane, and ends, before relaxing and in 2 cells of its face, in K, S₂ at 2.2 Å", "CrGeTe₃ ends, before relaxing and in one cell of its face, in Te₃, Ge at 0.5 Å, Cr₂ at 1.7 Å, Ge at 2.9 Å", "the potential has no spin, and was given Y in place of Dy and Al in place of Cr", "in the search, magnetic CrGeTe₃ kept its bulk's structure throughout"], "other_endings": [], "bonding": "shortest distance across 3.64 Å (Te–K, the film's atom first); contacts within 1.17 times their covalent radii and 0.7 Å of both atoms' shortest: Te–K 10.7 per nm² at 3.64–3.85 Å", "magnetism": ["bulk CrGeTe₃ is ferromagnetic, with 3.3 µB on Cr and 3.0 µB for each formula unit, which came lowest from 8 collinear starts in VASP's r²SCAN before it was relaxed, though another nearly ties with it; longer and non-collinear orders weren't tried, and the real crystal's may differ", "in our DFT code's spheres, which differ from VASP's, its magnetic atoms nearest the interface have 3.2 to 3.3 µB on Cr, against 3.2 µB on Cr at the bare face; inside the slab they have 3.2 µB on Cr", "CrGeTe₃'s spin–orbit shifts are for one arbitrary direction of its spins", "with spins started as in the bulk, the joined cell has 48.4 µB, and its parts 48.0"], "moments_of_the_structures_atoms_bohr_magnetons": [0.0, -0.0, -0.0, 0.0, 0.0, -0.0, -0.0, -0.0, -0.0, -0.0, -0.0, -0.0, 0.0, -0.0, -0.0, -0.0, -0.0, -0.0, -0.0, 0.0, 0.0, -0.0, -0.0, -0.0, 0.0, -0.0, -0.0, 0.0, 0.0, -0.0, -0.0, -0.0, -0.0, -0.0, -0.0, -0.0, 0.0, -0.0, -0.0, -0.0, -0.0, -0.0, -0.0, 0.0, -0.0, -0.0, -0.0, -0.0, 0.0, -0.0, -0.0, 0.0, 0.0, -0.0, -0.0, -0.0, -0.0, -0.0, -0.0, -0.0, 0.0, -0.0, -0.0, -0.0, -0.0, -0.0, -0.0, 0.0, -0.0, -0.0, -0.0, -0.0, -0.1, -0.1, -0.1, 0.03, 3.22, 3.21, 0.03, -0.1, -0.1, -0.1, -0.1, -0.1, -0.1, 0.03, 3.22, 3.22, 0.03, -0.1, -0.1, -0.1, -0.1, -0.1, -0.1, 0.04, 3.23, 3.22, 0.04, -0.1, -0.1, -0.1, -0.1, -0.1, -0.1, 0.04, 3.25, 3.28, 0.03, -0.08, -0.09, -0.09, -0.1, -0.1, -0.1, 0.03, 3.22, 3.21, 0.03, -0.1, -0.1, -0.1, -0.1, -0.1, -0.1, 0.03, 3.22, 3.22, 0.03, -0.1, -0.1, -0.1, -0.1, -0.1, -0.1, 0.04, 3.23, 3.22, 0.04, -0.1, -0.1, -0.1, -0.1, -0.1, -0.1, 0.03, 3.28, 3.25, 0.03, -0.09, -0.08, -0.08], "structure": {"cell_A": [[-6.028, -3.48, 0.0], [6.028, -10.44, 0.0], [0.0, 0.0, 61.44]], "symbols": "K S S Dy Dy S S K K S S Dy Dy S S K K S S Dy Dy S S K K S S Dy Dy S S K K S S Dy Dy S S K K S S Dy Dy S S K K S S Dy Dy S S K K S S Dy Dy S S K K S S Dy Dy S S K Te Te Te Ge Cr Cr Ge Te Te Te Te Te Te Ge Cr Cr Ge Te Te Te Te Te Te Ge Cr Cr Ge Te Te Te Te Te Te Ge Cr Cr Ge Te Te Te Te Te Te Ge Cr Cr Ge Te Te Te Te Te Te Ge Cr Cr Ge Te Te Te Te Te Te Ge Cr Cr Ge Te Te Te Te Te Te Ge Cr Cr Ge Te Te Te", "substrate_atoms": 72, "positions_from_the_learned_potential_A": [[-0.03, -6.98, 6.64], [-2.01, -8.12, 8.52], [-0.01, -4.64, 8.48], [2.02, -5.79, 9.96], [-2.03, -5.81, 10.01], [0.01, -6.95, 11.48], [1.99, -3.49, 11.48], [0.0, -4.64, 13.61], [-2.01, -8.12, 13.61], [-2.01, -5.8, 15.76], [2.01, -5.8, 15.76], [2.01, -3.48, 17.25], [0.0, -6.96, 17.25], [0.0, -4.64, 18.73], [-2.01, -8.12, 18.73], [2.01, -5.8, 20.88], [-2.01, -5.8, 20.88], [-0.02, -6.97, 22.95], [-4.0, -6.95, 22.96], [-2.02, -8.13, 24.52], [0.02, -4.64, 24.46], [2.0, -5.8, 25.91], [-1.99, -5.79, 25.95], [0.02, -6.94, 27.93], [-2.04, -3.5, 6.64], [-4.01, -4.64, 8.52], [4.01, -11.6, 8.48], [0.01, -2.31, 9.96], [1.99, -12.77, 10.01], [-1.99, -3.47, 11.48], [6.01, -10.45, 11.48], [-2.01, -1.16, 13.61], [-4.02, -4.64, 13.61], [-4.02, -2.32, 15.76], [-0.0, -2.32, 15.76], [-0.0, -0.0, 17.25], [-2.01, -3.48, 17.25], [-2.01, -1.16, 18.73], [-4.02, -4.64, 18.73], [0.0, -2.32, 20.88], [-4.02, -2.32, 20.88], [-2.02, -3.49, 22.95], [-6.01, -3.47, 22.96], [-4.03, -4.65, 24.52], [-1.99, -1.16, 24.46], [-0.01, -2.33, 25.91], [-4.0, -2.31, 25.95], [-1.97, -3.47, 27.94], [1.98, -10.46, 6.64], [0.0, -11.6, 8.52], [2.0, -8.12, 8.48], [4.03, -9.27, 9.96], [-0.02, -9.29, 10.01], [2.02, -10.43, 11.48], [4.0, -6.97, 11.48], [2.01, -8.12, 13.61], [0.0, -11.6, 13.61], [0.0, -9.28, 15.76], [4.02, -9.28, 15.76], [4.02, -6.96, 17.25], [2.01, -10.44, 17.25], [2.01, -8.12, 18.73], [0.0, -11.6, 18.73], [4.02, -9.28, 20.88], [0.0, -9.28, 20.88], [2.0, -10.45, 22.95], [-1.99, -10.43, 22.95], [-0.01, -11.61, 24.52], [2.03, -8.11, 24.46], [4.01, -9.29, 25.91], [0.02, -9.27, 25.95], [2.04, -10.41, 27.94], [-2.19, -3.34, 54.8], [0.07, -0.21, 54.8], [2.26, -10.26, 54.8], [0.05, -11.56, 54.28], [4.07, -11.56, 53.12], [-3.97, -4.6, 53.08], [0.05, -11.56, 51.92], [-3.75, -2.39, 51.4], [0.03, -2.03, 51.4], [3.86, -9.38, 51.4], [1.83, -10.3, 47.97], [4.09, -7.17, 47.97], [0.25, -13.74, 47.97], [4.07, -11.56, 47.44], [2.06, -8.08, 46.28], [0.05, -11.56, 46.24], [4.07, -11.56, 45.09], [0.27, -9.35, 44.56], [4.05, -8.99, 44.56], [-4.17, -2.42, 44.56], [5.85, -10.3, 41.13], [2.08, -10.65, 41.13], [-1.76, -3.3, 41.13], [2.06, -8.08, 40.6], [0.05, -11.56, 39.45], [4.07, -11.56, 39.4], [2.06, -8.08, 38.25], [4.29, -9.35, 37.72], [2.04, -12.47, 37.72], [-0.16, -9.38, 37.72], [-2.19, -3.34, 34.29], [0.07, -0.21, 34.29], [2.26, -10.26, 34.29], [0.05, -11.56, 33.76], [4.07, -11.56, 32.61], [-3.97, -4.6, 32.57], [0.05, -11.56, 31.41], [-3.75, -2.39, 30.89], [0.03, -2.03, 30.89], [3.86, -9.38, 30.89], [3.84, -6.82, 54.8], [0.07, -7.17, 54.8], [-3.77, -6.78, 54.8], [0.05, -4.6, 54.28], [-1.96, -8.08, 53.12], [2.06, -8.08, 53.08], [0.05, -4.6, 51.92], [2.28, -5.87, 51.4], [0.03, -8.99, 51.4], [-2.16, -5.9, 51.4], [1.83, -3.34, 47.97], [-1.94, -3.69, 47.97], [0.25, -6.78, 47.97], [-1.96, -8.08, 47.44], [-3.97, -4.6, 46.28], [0.05, -4.6, 46.24], [-1.96, -8.08, 45.09], [0.27, -2.39, 44.56], [-1.98, -5.51, 44.56], [1.85, -5.9, 44.56], [-0.18, -6.82, 41.13], [2.08, -3.69, 41.13], [-1.76, -10.26, 41.13], [-3.97, -4.6, 40.6], [0.05, -4.6, 39.45], [-1.96, -8.08, 39.4], [-3.97, -4.6, 38.25], [-1.74, -5.87, 37.72], [2.04, -5.51, 37.72], [-0.16, -2.42, 37.72], [3.84, -6.82, 34.29], [0.07, -7.17, 34.29], [-3.77, -6.78, 34.29], [0.05, -4.6, 33.76], [-1.96, -8.08, 32.61], [2.06, -8.08, 32.57], [0.05, -4.6, 31.41], [2.28, -5.87, 30.89], [0.03, -8.99, 30.89], [-2.16, -5.9, 30.89]], "relaxed_positions_A": [[-0.03, -6.98, 6.64], [-2.01, -8.12, 8.52], [-0.01, -4.64, 8.48], [2.02, -5.79, 9.96], [-2.03, -5.81, 10.01], [0.01, -6.95, 11.48], [1.99, -3.49, 11.48], [0.0, -4.64, 13.61], [-2.01, -8.12, 13.61], [-2.01, -5.8, 15.76], [2.01, -5.8, 15.76], [2.01, -3.48, 17.25], [0.0, -6.96, 17.25], [0.0, -4.64, 18.73], [-2.01, -8.12, 18.73], [2.01, -5.8, 20.88], [-2.01, -5.8, 20.88], [-0.01, -6.97, 23.0], [-4.0, -6.95, 23.0], [-2.02, -8.13, 24.53], [0.02, -4.63, 24.48], [2.0, -5.8, 25.94], [-1.99, -5.79, 25.96], [0.02, -6.94, 27.91], [-2.04, -3.5, 6.64], [-4.01, -4.64, 8.52], [4.01, -11.6, 8.48], [0.01, -2.31, 9.96], [1.99, -12.77, 10.01], [-1.99, -3.47, 11.48], [6.01, -10.45, 11.48], [-2.01, -1.16, 13.61], [-4.02, -4.64, 13.61], [-4.02, -2.32, 15.76], [0.0, -2.32, 15.76], [0.0, 0.0, 17.25], [-2.01, -3.48, 17.25], [-2.01, -1.16, 18.73], [-4.02, -4.64, 18.73], [0.0, -2.32, 20.88], [-4.02, -2.32, 20.88], [-2.02, -3.49, 23.0], [-6.01, -3.47, 23.01], [-4.03, -4.65, 24.53], [-1.99, -1.15, 24.48], [-0.01, -2.33, 25.94], [-4.0, -2.31, 25.97], [-1.98, -3.47, 27.91], [1.98, -10.46, 6.64], [0.0, -11.6, 8.52], [2.0, -8.12, 8.48], [4.03, -9.27, 9.96], [-0.02, -9.29, 10.01], [2.02, -10.43, 11.48], [4.0, -6.97, 11.48], [2.01, -8.12, 13.61], [0.0, -11.6, 13.61], [0.0, -9.28, 15.76], [4.02, -9.28, 15.76], [4.02, -6.96, 17.25], [2.01, -10.44, 17.25], [2.01, -8.12, 18.73], [0.0, -11.6, 18.73], [4.02, -9.28, 20.88], [0.0, -9.28, 20.88], [2.0, -10.45, 23.0], [-1.99, -10.43, 23.01], [-0.01, -11.61, 24.53], [2.03, -8.11, 24.48], [4.01, -9.28, 25.94], [0.02, -9.27, 25.97], [2.02, -10.43, 27.91], [-2.19, -3.34, 54.8], [0.07, -0.21, 54.8], [2.26, -10.26, 54.8], [0.05, -11.56, 54.28], [4.07, -11.56, 53.12], [-3.97, -4.6, 53.08], [0.05, -11.56, 51.93], [-3.75, -2.39, 51.4], [0.03, -2.04, 51.4], [3.86, -9.39, 51.4], [1.83, -10.3, 47.97], [4.09, -7.17, 47.97], [0.25, -13.74, 47.97], [4.07, -11.56, 47.44], [2.06, -8.08, 46.29], [0.05, -11.56, 46.24], [4.07, -11.56, 45.09], [0.27, -9.35, 44.56], [4.05, -9.0, 44.56], [-4.17, -2.43, 44.56], [5.85, -10.3, 41.13], [2.08, -10.65, 41.13], [-1.76, -3.3, 41.13], [2.06, -8.08, 40.6], [0.05, -11.56, 39.45], [4.07, -11.56, 39.41], [2.06, -8.08, 38.25], [4.29, -9.35, 37.72], [2.04, -12.48, 37.72], [-0.16, -9.39, 37.72], [-2.17, -3.34, 34.3], [0.07, -0.2, 34.29], [2.25, -10.27, 34.29], [0.05, -11.56, 33.8], [4.07, -11.56, 32.61], [-3.97, -4.61, 32.57], [0.04, -11.57, 31.41], [-3.76, -2.38, 30.9], [0.03, -2.05, 30.86], [3.87, -9.37, 30.9], [3.84, -6.82, 54.8], [0.07, -7.17, 54.8], [-3.77, -6.78, 54.8], [0.05, -4.6, 54.28], [-1.96, -8.08, 53.12], [2.06, -8.08, 53.08], [0.05, -4.6, 51.93], [2.28, -5.87, 51.4], [0.03, -9.0, 51.4], [-2.16, -5.91, 51.4], [1.83, -3.34, 47.97], [-1.94, -3.69, 47.97], [0.25, -6.78, 47.97], [-1.96, -8.08, 47.44], [-3.97, -4.6, 46.29], [0.05, -4.6, 46.24], [-1.96, -8.08, 45.09], [0.27, -2.39, 44.56], [-1.98, -5.52, 44.56], [1.85, -5.91, 44.56], [-0.18, -6.82, 41.13], [2.08, -3.69, 41.13], [-1.76, -10.26, 41.13], [-3.97, -4.6, 40.6], [0.05, -4.6, 39.45], [-1.96, -8.08, 39.41], [-3.97, -4.6, 38.25], [-1.74, -5.87, 37.72], [2.04, -5.52, 37.72], [-0.16, -2.43, 37.72], [3.86, -6.81, 34.29], [0.06, -7.16, 34.3], [-3.78, -6.79, 34.29], [0.05, -4.6, 33.8], [-1.97, -8.07, 32.59], [2.06, -8.08, 32.58], [0.06, -4.59, 31.42], [2.26, -5.88, 30.85], [0.05, -9.01, 30.9], [-2.14, -5.88, 30.86]], "largest_force_eV_per_A": 0.038}, "notes_on_the_results": {"warnings": ["KDyS₂'s bare levels, and so the dipole, are those of its partly filled plane, and may be far from a real surface's. So may the line-up, where the crystals hardly bond.", "The joined cell has next to no gap in r²SCAN, so the offsets depend on how the states there are filled.", "The comparison with measurements had no search of the whole zone, and took every spin–orbit shift from r²SCAN, so it doesn't test how the edges of CrGeTe₃ are found here."]}, "run_times": ["structure search with the learned potential PET-MAD and D3 (152 atoms): 176 s on 16 vCPUs (AMD EPYC).", "r²SCAN+rVV10 potentials and edges of a bulk crystal in our DFT code, 2 runs (4 to 10 atoms): 7 to 16 s each on 16 vCPUs (AMD EPYC).", "HSE06 band edges of a bulk crystal in our DFT code (4 atoms): 57 s on 16 vCPUs (AMD EPYC).", "HSE06 band edges of a bulk crystal in our DFT code (10 atoms): 57 s on 16 vCPUs (Intel Xeon).", "r²SCAN+rVV10 relaxation of a slab in our DFT code, 3 runs (72 to 152 atoms): 53 to 2,435 s each on 16 vCPUs (Intel Xeon).", "r²SCAN+rVV10 single point of a slab in our DFT code (152 atoms): 807 s on 60 vCPUs (Intel Xeon).", "r²SCAN+rVV10 single point of a slab in our DFT code, 2 runs (72 to 80 atoms): 50 to 188 s each on 16 vCPUs (Intel Xeon).", "HSE06 band edges of KDyS₂, at listed points and over the zone, in our DFT code (4 atoms): 13 s on 16 vCPUs (Intel Xeon).", "HSE06 band edges of CrGeTe₃, at listed points and over the zone, in our DFT code (10 atoms): 70 s on 16 vCPUs (AMD EPYC).", "HSE06 band edges of CrGeTe₃ over the zone, without and with spin–orbit coupling, each started from r²SCAN, in our DFT code (10 atoms): 4,321 s on 16 vCPUs (Intel Xeon)."]}